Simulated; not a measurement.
{"material": "P6₃/mcm Hf₅Al₃N(10-10) on Fddd Sc₂Te₃(001)", "family": "metals on semiconductors and insulators", "design": {"substrate": "Sc2Te3", "film": "Hf5Al3N", "fit": 1}, "method": "One abrupt interface between two stoichiometric slabs in vacuum, at 0 K, with the film strained to the substrate. Indices are on the axes of each space group's standard setting. Each crystal was relaxed beforehand in r²SCAN+rVV10 in VASP. The learned potential PET-MAD ranked its faces and endings, and with D3 chose the arrangement, and but for magnetic metals and some other magnets set the film's thinning and inner displacements and each slab's far face, which DFT holds as they are. r²SCAN+rVV10 in our DFT code (PAW, 480 eV, dipole correction) relaxed up to 6 Å on each side of the interface, and the same atoms of each slab alone, for up to three pairs of endings. The values are those of the pair with the highest work of separation less the cost of its two cuts, which is the potential's less what the bare slabs gain in DFT. Band edges are those of the unstrained bulk crystals in HSE06, plus any spin–orbit shift from r²SCAN in VASP, lined up by the atoms' potentials in each slab's middle, and followed to the interface along any field there.", "check_against_measurements": {"summary": "The barriers were compared with published measurements on 249 pairs, whatever face was measured and with a pair's two barriers related by its measured gap, and were 0.45 eV off for electrons and 0.53 for holes (root mean square), with the largest misses on wide gaps. Their differences between two substrates under one metal beat predicting none, though for electrons only narrowly without the gaps of over 5 eV, but those between two metals on one substrate didn't: they were 0.44 eV off against 0.38, though 70% of those measured at 0.2 eV or more had the right sign. The works were compared with those of 62 pairs, mostly from liquid drops on ceramics or glass and then raised by 28% (the median by which the solid metals' calculated surface energies exceed their liquids' measured surface tensions), and were 0.76 J/m² too high on average, most of all on nitrides, SiC and diamond, and their differences were worse than predicting none (1.04 against 0.54 J/m²). The dipole is unchecked. Where two metals' barriers were calculated to differ by 0.65 eV or more, the measured difference was typically a third of that, so a ranking of metals is the calculation's, and may not hold in real contacts. The 25 electron barriers that were calculated at 0.6 eV or less, with 1.5 eV or more for holes, were 0.5 eV too low on average. About a fifth of the library was added after this comparison: most of its magnets, ordered alloys and semimetals, every crystal of over 24 atoms, and those with Pr, Nd or a noble gas. Eleven electron barriers with those metals, seven of them Cr's, were then 0.77 eV off, or 0.43 without Cr on BN, which was 2.2 eV too low. Three more were stopped unfinished.", "properties": {"electron barrier": {"bar": "missed, with an error in a change of substrate of 0.63 eV, against a bar of 0.40 and 1.31 for predicting no change", "least_change_taken_as_resolved": "0.65 eV"}, "hole barrier": {"bar": "missed, with an error in a change of substrate of 0.80 eV, against a bar of 0.40 and 1.71 for predicting no change", "least_change_taken_as_resolved": "0.8 eV"}}, "failed": {"a barrier's change between two metals on one substrate": "an error of 0.44 eV, against a bar of 0.40 and 0.38 for predicting no change", "work of separation": "an error in a change of 1.04 J/m², against a bar of 0.45 and 0.54 for predicting no change"}}, "known_limit": "Against measurements of liquid metals on crystals with a gap, this method's works of separation did worse than predicting no change. They are those of ideal, clean faces, and can be many times the measured ones, above all on diamond, SiC and nitrides.", "warnings": ["Nothing tests how far the two crystals would react in time, or whether this interface could be grown. Other faces, endings or oxygen contents can give very different values."], "caution": "Some of these results are doubtful; see the notes after them.", "substrate": {"formula": "Sc2Te3", "space_group": "Fddd", "lattice_lengths_A": [8.261, 11.688, 24.725], "face": "(001)", "cells_in_the_ending": 1, "outer_planes_before_relaxing": "ScTe₂, Sc₂Te₂ at 2.1 Å", "on_the_relaxed_bare_face": "each element's outermost atom lies at a depth of 0.0 Å for Te and 0.5 Å for Sc", "hse06_gap_eV": 0.33, "r2scan_rvv10_gap_without_spin_orbit_coupling_eV": 0.25, "spin_orbit_coupling_included": true, "bare_ionisation_energy_eV": 4.74, "bare_electron_affinity_eV": 4.41}, "film": {"formula": "Hf5Al3N", "space_group": "P6_3/mcm", "lattice_lengths_A": [8.031, 8.031, 5.629], "face": "(10-10)", "cells_in_the_ending": 1, "outer_planes_before_relaxing": "Al₂, Hf₂ at 0.5 Å, Hf₂ at 1.2 Å, Hf₂Al₂N₂ at 2.8 Å", "on_the_relaxed_bare_face": "each element's outermost atom lies at a depth of 0.0 Å for Al, 0.6 Å for Hf and 2.8 Å for N", "note": "The lattice lengths are the unstrained crystal's, and the bare levels the strained film's.", "bare_work_function_eV": 4.73}, "fit": "2 cells of Hf₅Al₃N(10-10) on 2 of Sc₂Te₃(001), with [1-210] along [100], in 96.6 Å² and 152 atoms; the film is strained by +3.8% and +2.9% in the plane and −1.8% along its normal", "values": {"electron_barrier_eV": 0.12, "hole_barrier_eV": 0.21, "work_of_separation_J_per_m2": 1.13, "shortest_distance_across_A": 2.76, "interface_dipole_eV": 0.2}, "standard_errors": {"electron_barrier_eV": 0.2, "hole_barrier_eV": 0.2, "interface_dipole_eV": 0.2}, "definitions": {"electron_barrier_eV": "The substrate's conduction edge less the Fermi level.", "hole_barrier_eV": "The Fermi level less the substrate's valence edge.", "work_of_separation_J_per_m2": "The energy to part the interface into two relaxed slabs, with the film still strained.", "shortest_distance_across_A": "The shortest distance between an atom of the substrate and one of the film.", "interface_dipole_eV": "How far joining raises the film's levels against the substrate's, from where a common vacuum level puts them.", "standard_errors": "Rough allowances for tied endings, a field in a slab, charge in r²SCAN's bands or a semimetal's gap on the k-mesh. They aren't statistical, and leave out the method's own error."}, "search": ["the learned potential PET-MAD, with D3's dispersion, relaxed 32 placings, and has a work of separation of 1.35 J/m² for this one", "Sc₂Te₃ ends, before relaxing and in one cell of its face, in ScTe₂, Sc₂Te₂ at 2.1 Å", "Hf₅Al₃N ends, before relaxing and in one cell of its face, in Al₂, Hf₂ at 0.5 Å, Hf₂ at 1.2 Å, Hf₂Al₂N₂ at 2.8 Å"], "other_endings": [], "bonding": "shortest distance across 2.76 Å (Al–Te, the film's atom first); contacts within 1.17 times their covalent radii and 0.7 Å of both atoms' shortest: Al–Te 2.1 per nm² at 2.76 Å, Hf–Te 6.2 per nm² at 2.84–3.28 Å, Al–Sc 3.1 per nm² at 2.93–3.24 Å, Hf–Sc 3.1 per nm² at 3.07–3.43 Å", "structure": {"cell_A": [[-4.768, 6.746, 0.0], [-9.545, -6.746, 0.0], [0.0, 0.0, 50.4]], "symbols": "Te Te Sc Sc Te Te Sc Sc Te Te Te Te Sc Sc Te Te Sc Sc Te Te Te Te Sc Sc Te Te Sc Sc Te Te Te Te Sc Sc Te Te Sc Sc Te Te Te Te Sc Sc Te Te Sc Sc Te Te Te Te Sc Sc Te Te Sc Sc Te Te Te Te Sc Sc Te Te Sc Sc Te Te Te Te Sc Sc Te Te Sc Sc Te Te Al Al Hf Hf Hf Hf Hf Hf Al Al N N Hf Hf Hf Hf Al Al Al Al Hf Hf Hf Hf Hf Hf Al Al N N Hf Hf Hf Hf Al Al Al Al Hf Hf Hf Hf Hf Hf Al Al N N Hf Hf Hf Hf Al Al Al Al Hf Hf Hf Hf Hf Hf Al Al N N Hf Hf Hf Hf Al Al", "substrate_atoms": 80, "positions_from_the_learned_potential_A": [[-9.68, -1.78, 6.69], [-4.63, 1.78, 6.7], [-11.93, -3.37, 7.24], [-3.58, 0.0, 8.74], [-1.13, 1.58, 8.95], [-13.18, -1.58, 8.95], [-5.96, 3.37, 8.74], [-11.93, -3.37, 10.93], [-4.76, 1.71, 10.86], [-9.55, -1.71, 10.86], [-13.12, -1.69, 12.94], [-1.19, 1.69, 12.94], [-5.96, 3.37, 12.97], [-2.38, 3.37, 14.99], [-9.56, -1.66, 15.0], [-4.75, 1.66, 15.0], [-4.77, 6.75, 15.01], [-5.96, 3.37, 17.03], [-1.19, 1.69, 17.06], [-13.12, -1.69, 17.06], [-4.77, 1.69, 19.12], [-9.54, -1.69, 19.12], [-7.16, 0.0, 19.15], [-8.35, -3.37, 21.17], [-3.56, 5.03, 21.18], [-10.75, -5.03, 21.18], [-10.73, -0.0, 21.19], [-0.0, -0.0, 23.21], [-9.54, -1.69, 23.24], [-4.77, 1.69, 23.24], [-10.76, -5.02, 25.22], [-3.57, 5.03, 25.26], [-10.73, 0.0, 25.26], [-0.04, 0.02, 27.18], [-4.78, 1.73, 27.37], [-9.47, -1.8, 27.25], [-11.89, -3.41, 27.27], [-3.28, 0.27, 29.33], [-3.78, 4.95, 29.26], [-10.36, -4.91, 29.54], [-2.52, -1.78, 6.69], [-11.78, 1.78, 6.7], [-4.77, -3.37, 7.24], [-10.74, 0.0, 8.74], [-8.29, 1.58, 8.95], [-6.03, -1.58, 8.95], [-8.35, -3.37, 8.74], [-4.77, -3.37, 10.93], [-7.15, -5.04, 10.86], [-7.16, 5.04, 10.86], [-5.96, -1.69, 12.94], [-8.35, 1.69, 12.94], [-8.35, -3.37, 12.97], [-4.77, -3.37, 14.99], [-2.4, -1.66, 15.0], [-11.91, 1.66, 15.0], [-7.16, -0.0, 15.01], [-8.35, -3.37, 17.03], [-8.35, 1.69, 17.06], [-5.96, -1.69, 17.06], [-7.16, -5.06, 19.12], [-7.15, 5.06, 19.12], [-0.0, -0.0, 19.15], [-5.96, 3.37, 21.17], [-5.95, -1.71, 21.18], [-8.37, 1.71, 21.18], [-3.58, -0.0, 21.19], [-7.16, 0.0, 23.21], [-2.39, -1.69, 23.24], [-11.93, 1.69, 23.24], [-8.31, 1.67, 25.35], [-5.98, -1.69, 25.32], [-3.58, 0.0, 25.29], [-7.12, -0.03, 27.39], [-7.22, -5.0, 27.29], [-7.15, 5.06, 27.38], [-4.79, -3.35, 27.26], [-10.93, -0.19, 29.07], [-5.64, -1.58, 29.65], [-8.6, 1.59, 29.38], [-4.95, 6.01, 43.7], [-10.21, -1.8, 43.71], [-7.58, -2.95, 43.09], [-9.96, -4.64, 43.04], [-11.67, 0.3, 42.36], [-3.48, 3.91, 42.35], [-5.08, 6.18, 40.88], [-10.06, -1.96, 40.89], [-2.14, 1.96, 40.83], [-8.24, -4.5, 40.83], [-9.96, 0.42, 40.84], [-12.34, -1.27, 40.84], [-3.49, 3.92, 39.29], [-11.65, 0.3, 39.29], [-7.57, -2.96, 38.57], [-9.96, -4.64, 38.61], [-10.18, -1.81, 38.08], [-4.95, 6.03, 38.08], [-2.58, 2.66, 36.81], [-7.81, -5.2, 36.81], [-9.96, 0.42, 36.33], [-12.34, -1.27, 36.28], [-9.26, -3.08, 35.6], [-1.11, 0.54, 35.58], [-2.65, 2.8, 34.01], [-7.74, -5.37, 34.0], [-4.57, 5.28, 34.04], [-10.61, -1.14, 34.09], [-7.6, -2.98, 34.05], [-9.97, -4.67, 34.03], [-1.18, 0.45, 32.48], [-9.33, -3.09, 32.53], [-10.0, 0.53, 31.9], [-12.32, -1.26, 31.92], [-7.68, -5.15, 31.22], [-2.81, 2.5, 31.32], [-9.72, 2.64, 43.7], [-5.43, 1.57, 43.71], [-2.81, 0.43, 43.09], [-5.19, -1.27, 43.04], [-6.89, 3.68, 42.36], [-8.25, 0.54, 42.35], [-9.85, 2.8, 40.88], [-5.29, 1.41, 40.89], [-6.91, -1.41, 40.83], [-3.46, -1.12, 40.83], [-5.18, 3.79, 40.84], [-7.57, 2.11, 40.84], [-8.26, 0.55, 39.29], [-6.88, 3.67, 39.29], [-2.8, 0.42, 38.57], [-5.19, -1.26, 38.61], [-5.41, 1.56, 38.08], [-9.73, 2.66, 38.08], [-7.35, -0.72, 36.81], [-3.04, -1.82, 36.81], [-5.19, 3.8, 36.33], [-7.57, 2.1, 36.28], [-4.49, 0.3, 35.58], [-5.89, -2.81, 35.6], [-7.44, -0.55, 33.98], [-2.95, -1.98, 34.03], [-9.27, 2.02, 34.1], [-5.76, 2.33, 34.04], [-2.81, 0.39, 34.03], [-5.23, -1.26, 34.03], [-5.96, -2.88, 32.53], [-4.51, 0.32, 32.51], [-5.23, 3.85, 31.67], [-7.49, 2.07, 31.94], [-3.0, -1.85, 31.3], [-7.73, -0.99, 31.26]], "relaxed_positions_A": [[-9.68, -1.78, 6.69], [-4.63, 1.78, 6.7], [-11.93, -3.37, 7.24], [-3.58, 0.0, 8.74], [-1.13, 1.58, 8.95], [-13.18, -1.58, 8.95], [-5.96, 3.37, 8.74], [-11.93, -3.37, 10.93], [-4.76, 1.71, 10.86], [-9.55, -1.71, 10.86], [-13.12, -1.69, 12.94], [-1.19, 1.69, 12.94], [-5.96, 3.37, 12.97], [-2.38, 3.37, 14.99], [-9.56, -1.66, 15.0], [-4.75, 1.66, 15.0], [-4.77, 6.75, 15.01], [-5.96, 3.37, 17.03], [-1.19, 1.69, 17.06], [-13.12, -1.69, 17.06], [-4.77, 1.69, 19.12], [-9.54, -1.69, 19.12], [-7.16, 0.0, 19.15], [-8.35, -3.37, 21.17], [-3.56, 5.03, 21.18], [-10.75, -5.03, 21.18], [-10.73, 0.0, 21.19], [0.0, 0.0, 23.21], [-9.54, -1.69, 23.24], [-4.77, 1.69, 23.24], [-10.75, -5.03, 25.23], [-3.56, 5.04, 25.27], [-10.72, -0.0, 25.29], [-0.03, 0.02, 27.21], [-4.79, 1.76, 27.34], [-9.45, -1.82, 27.24], [-11.88, -3.41, 27.28], [-3.34, 0.27, 29.31], [-3.75, 4.94, 29.27], [-10.4, -4.94, 29.53], [-2.52, -1.78, 6.69], [-11.78, 1.78, 6.7], [-4.77, -3.37, 7.24], [-10.74, 0.0, 8.74], [-8.29, 1.58, 8.95], [-6.03, -1.58, 8.95], [-8.35, -3.37, 8.74], [-4.77, -3.37, 10.93], [-7.15, -5.04, 10.86], [-7.16, 5.04, 10.86], [-5.96, -1.69, 12.94], [-8.35, 1.69, 12.94], [-8.35, -3.37, 12.97], [-4.77, -3.37, 14.99], [-2.4, -1.66, 15.0], [-11.91, 1.66, 15.0], [-7.16, 0.0, 15.01], [-8.35, -3.37, 17.03], [-8.35, 1.69, 17.06], [-5.96, -1.69, 17.06], [-7.16, -5.06, 19.12], [-7.15, 5.06, 19.12], [0.0, 0.0, 19.15], [-5.96, 3.37, 21.17], [-5.95, -1.71, 21.18], [-8.37, 1.71, 21.18], [-3.58, 0.0, 21.19], [-7.16, 0.0, 23.21], [-2.39, -1.69, 23.24], [-11.93, 1.69, 23.24], [-8.31, 1.67, 25.35], [-5.96, -1.68, 25.33], [-3.57, 0.01, 25.32], [-7.1, -0.02, 27.4], [-7.19, -5.0, 27.32], [-7.14, 5.07, 27.38], [-4.77, -3.35, 27.28], [-10.89, -0.22, 29.08], [-5.62, -1.58, 29.69], [-8.58, 1.59, 29.37], [-4.96, 6.02, 43.72], [-10.22, -1.79, 43.73], [-7.59, -2.93, 43.11], [-9.97, -4.63, 43.06], [-11.68, 0.32, 42.37], [-3.49, 3.92, 42.37], [-5.09, 6.19, 40.9], [-10.07, -1.95, 40.9], [-2.15, 1.97, 40.85], [-8.25, -4.48, 40.85], [-9.97, 0.43, 40.86], [-12.35, -1.25, 40.86], [-3.5, 3.93, 39.31], [-11.66, 0.31, 39.31], [-7.58, -2.94, 38.58], [-9.97, -4.62, 38.63], [-10.19, -1.8, 38.1], [-4.96, 6.05, 38.1], [-2.59, 2.67, 36.83], [-7.82, -5.18, 36.83], [-9.97, 0.43, 36.35], [-12.35, -1.26, 36.3], [-9.29, -3.07, 35.62], [-1.11, 0.56, 35.6], [-2.7, 2.82, 34.02], [-7.72, -5.33, 34.01], [-4.55, 5.3, 34.07], [-10.62, -1.1, 34.11], [-7.61, -2.97, 34.04], [-9.99, -4.66, 34.03], [-1.19, 0.47, 32.51], [-9.38, -3.08, 32.56], [-10.02, 0.51, 31.93], [-12.31, -1.25, 31.93], [-7.68, -5.11, 31.24], [-2.88, 2.46, 31.3], [-9.73, 2.65, 43.72], [-5.44, 1.58, 43.73], [-2.82, 0.44, 43.11], [-5.2, -1.26, 43.06], [-6.9, 3.69, 42.37], [-8.26, 0.55, 42.37], [-9.86, 2.81, 40.9], [-5.3, 1.42, 40.9], [-6.92, -1.4, 40.85], [-3.47, -1.11, 40.85], [-5.2, 3.8, 40.86], [-7.58, 2.12, 40.86], [-8.27, 0.56, 39.31], [-6.89, 3.68, 39.31], [-2.81, 0.43, 38.58], [-5.2, -1.25, 38.63], [-5.42, 1.57, 38.1], [-9.74, 2.67, 38.1], [-7.36, -0.71, 36.83], [-3.05, -1.81, 36.83], [-5.2, 3.81, 36.35], [-7.58, 2.11, 36.3], [-4.53, 0.31, 35.6], [-5.89, -2.8, 35.61], [-7.49, -0.53, 33.99], [-2.95, -1.95, 34.04], [-9.28, 2.01, 34.11], [-5.8, 2.33, 34.08], [-2.83, 0.4, 34.04], [-5.23, -1.26, 34.01], [-5.97, -2.84, 32.54], [-4.52, 0.36, 32.53], [-5.2, 3.82, 31.77], [-7.52, 2.08, 31.96], [-2.92, -1.84, 31.3], [-7.84, -1.03, 31.22]], "largest_force_eV_per_A": 0.021}, "notes_on_the_results": {"warnings": ["r²SCAN all but closes Sc₂Te₃'s gap, so its edges are less sure.", "The Fermi level has reached r²SCAN's own conduction band, whose carriers hold it back, so the barriers are less sure. The edges are read just behind the relaxed atoms."]}, "run_times": ["structure search with the learned potential PET-MAD and D3 (152 atoms): 207 s on 16 vCPUs (AMD EPYC).", "r²SCAN+rVV10 potentials and edges of a bulk crystal in our DFT code (20 atoms): 26 s on 16 vCPUs (Intel Xeon).", "HSE06 band edges of a bulk crystal in our DFT code (20 atoms): 36 s on 60 vCPUs (AMD EPYC).", "r²SCAN+rVV10 relaxation of a slab in our DFT code, 3 runs (72 to 152 atoms): 76 to 636 s each on 16 vCPUs (AMD EPYC).", "r²SCAN+rVV10 single point of a slab in our DFT code (152 atoms): 301 s on 60 vCPUs (AMD EPYC).", "r²SCAN+rVV10 single point of a slab in our DFT code, 2 runs (72 to 80 atoms): 100 to 149 s each on 16 vCPUs (AMD EPYC)."]}